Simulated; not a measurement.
{"series": "Local modes of B_Al–Mg_Al in wurtzite AlN, by charge", "what_changes": "the charge", "about": "These values are gathered from the members' own records, and the series may have further members that aren't given here. A pair of members is compared in the methods that have both. The methods disagree on it if two put it in opposite orders, each by more than any stated margin, and it's otherwise too close to tell if one is within that margin. Signs are counted likewise. A percentage is null where the mean size is within the margin. Agreement between methods doesn't show that they're right.", "quantities": [{"quantity": "the harmonic wavenumber of the highest local vibrational mode of the defect's light atoms and their neighbours, in cm⁻¹", "methods_and_checks": ["Plane-wave PAW DFT in VASP, by finite displacements, in cells of 64 to 224 sites. Each method relaxes the defect itself, on one fixed lattice. A mode counts as local only outside the host's phonon bands, so a defect with none may still vibrate faster than one whose mode lies in a gap between them. Another method's value is for the mode that is highest in r²SCAN, though it may not be that method's own highest. It's r²SCAN's value times their ratio, which may be from a smaller cell or fewer k-points. A small v is a vacancy. For modes of heavier atoms, r²SCAN passed a check against 45 measured lines in semiconductors, with none in an oxide. It found no mode for one. Its harmonic values of the rest were 2.0% off on average and 9% at worst, and its changes between defects in one host were 8% off, with the right sign in 269 of the 270 that were over 3%. HSE06 was about 2% off, and PBEsol and RPBE 3 to 4% too low."], "members": [{"member": "-1", "note": "In r²SCAN no such mode was found."}, {"member": "0", "note": "In r²SCAN it lies 18% above the host's phonon bands. The light atom with the largest share is B (61%), which is nearest to N at 1.47 Å and N at 1.55 Å.", "r²SCAN": 1062.0, "HSE06": 1089.0, "PBEsol": 1059.0, "RPBE": 1061.0}, {"member": "+1", "note": "In r²SCAN it lies 17% above the host's phonon bands. The light atom with the largest share is B (62%), which is nearest to N at 1.48 Å and N at 1.54 Å.", "r²SCAN": 1050.0, "HSE06": 1076.0, "RPBE": 1050.0}], "agreement": {"margin": 10.0, "all methods": {"on_each_member's_sign": {"agree": 2, "disagree": 0}, "on_each_pair's_order": {"agree": 1, "disagree": 0}}, "HSE06 against r²SCAN": {"on_each_member's_sign": {"agree": 2, "disagree": 0}, "on_each_pair's_order": {"agree": 1, "disagree": 0}, "mean_difference": 26.5, "mean_absolute_difference_as_percent_of_the_mean_size": 2.5, "mean_absolute_difference_in_changes_between_members_as_percent_of_their_mean_size": 8.3}, "RPBE against r²SCAN": {"on_each_member's_sign": {"agree": 2, "disagree": 0}, "on_each_pair's_order": {"agree": 1, "disagree": 0}, "mean_difference": -0.5, "mean_absolute_difference_as_percent_of_the_mean_size": 0.0, "mean_absolute_difference_in_changes_between_members_as_percent_of_their_mean_size": 8.3}}}]}